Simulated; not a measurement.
{"formula": "Ba2Ti4O9F2", "space_group": "C2/m", "property": "band gap", "method": {"name": "HSE06, without phonons or spin–orbit coupling, but for the values that name the coupling", "program": "dft"}, "notes": ["Coordinates of k are in the reciprocal axes of the conventional cell."], "structure": {"cell": {"a": 14.779, "b": 3.906, "c": 10.372, "beta": 133.64}, "sites": [["Ba", "4i", 0.4267, 0, 0.1461], ["Ti", "4i", 0.1182, 0, 0.5467], ["Ti", "4i", 0.1665, 0, 0.2333], ["O", "2a", 0, 0, 0], ["O", "4i", 0.0618, 0, 0.6602], ["O", "4i", 0.1194, 0, 0.35], ["O", "4i", 0.3045, 0, 0.7565], ["O", "4i", 0.3536, 0, 0.4359], ["F", "4i", 0.2154, 0, 0.0759]], "relaxed_in": "r²SCAN", "starting_structure": "a guess, made by putting other elements into another crystal's structure, and relaxing or resizing it with learned potentials"}, "values": {"band_gap_eV": 4.11, "gap_type": "indirect", "valence_top_at": "zone-boundary point k = (0.5, 0.5, −0.5)", "conduction_bottom_at": "zone-boundary point k = (0, 0, 0.5)", "least_direct_gap_eV": 4.27, "least_direct_gap_at": "zone-boundary point k = (0, 0, 0.5)", "band_gap_with_spin_orbit_eV": 4.11}, "ground_state": {"method": "r²SCAN", "program": "dft", "energy_above_hull_meV_per_atom": 2, "band_gap_eV": 2.92, "magnetic_order": "none"}, "notes_on_the_results": {"notes": ["Spin–orbit coupling doesn't change the gap in r²SCAN on this structure, and so is taken not to change HSE06's."], "on_the_method": {"known_error": "In our tests on 35 oxides of early transition metals to which it gave over 4 eV, HSE06's gap was always wider than the measured one, mostly an edge of absorption, by 1.0 eV on average."}}, "run_times": {"this_property": ["HSE06 single point with band energies (17 atoms, 60 k-points, bands at 6 k-points): 34 s on 16 vCPUs (AMD EPYC).", "r²SCAN+SOC single point with band energies (17 atoms, 48 k-points, with a search for the band edges over many further k-points): 16 s on 16 vCPUs (AMD EPYC).", "Together these used 13 vCPU-minutes.", "Of these, the runs added for a study of the band edges with spin–orbit coupling (methods run: r²SCAN+SOC) used 4.3 vCPU-minutes.", "A calculation may also rest on runs that weren't added for it."]}}